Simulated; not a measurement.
{"material": "Pnma Sb₂S₃(101) on Fm-3m LiF(100)", "family": "junctions of semiconductors and insulators", "design": {"substrate": "LiF", "film": "Sb2S3", "fit": 1}, "method": "One abrupt interface between two stoichiometric slabs in vacuum, at 0 K, with the film strained to the substrate. Indices are on the axes of each space group's standard setting. Each crystal was relaxed beforehand in r²SCAN+rVV10 in VASP. The learned potential PET-MAD ranked its faces and endings, and with D3 chose the arrangement, and but for magnetic metals and some other magnets set the film's thinning and inner displacements and each slab's far face, which DFT holds as they are. r²SCAN+rVV10 in our DFT code (PAW, 480 eV, dipole correction) relaxed up to 6 Å on each side of the interface, and the same atoms of each slab alone, for up to three pairs of endings. The values are those of the pair with the highest work of separation less the cost of its two cuts, which is the potential's less what the bare slabs gain in DFT. Band edges are those of the unstrained bulk crystals in HSE06, plus any spin–orbit shift from r²SCAN in VASP, lined up by the atoms' potentials in each slab's middle, and followed to the interface along any field there.", "check_against_measurements": {"summary": "The valence offsets were compared with published measurements on 103 pairs, whatever face was measured, and the conduction offsets on 40, many of them derived from measured gaps. They were 0.91 and 0.93 eV off (root mean square). Half of the valence offsets were within 0.38 eV, but 19 missed by over 1 eV, and the worst by 3.9 eV. Sorted afterwards, those with a face that is said to be made neutral by a partly filled plane, or with a warning of a field, did no better than predicting no change, and those with a gap of over 6 eV were about 1.2 eV off. The work and the dipole are unchecked. About a fifth of the library was added after this comparison: most of its magnets, ordered alloys and semimetals, every crystal of over 24 atoms, and those with Pr, Nd or a noble gas.", "properties": {"valence offset": {"bar": "missed, with a mean error in a change of 0.92 eV, against a bar of 0.35 and 1.76 for predicting no change", "least_change_taken_as_resolved": "0.95 eV"}, "conduction offset": {"bar": "missed, with a mean error in a change of 0.70 eV, against a bar of 0.35 and 1.42 for predicting no change", "least_change_taken_as_resolved": "0.95 eV"}}}, "known_limit": "Our DFT code often warns that a k-mesh, which is shifted off Γ, lacks the crystal's symmetry. For 107 bulk crystals with that warning, the HSE06 gaps were within 0.1 eV of VASP's. Its effect on the slabs is untested.", "warnings": ["Nothing tests how far the two crystals would react in time, or whether this interface could be grown. Other faces, endings or oxygen contents can give very different values."], "caution": "Some of these results are doubtful; see the notes after them.", "substrate": {"formula": "LiF", "space_group": "Fm-3m", "lattice_lengths_A": [3.966, 3.966, 3.966], "face": "(100)", "cells_in_the_ending": 1, "outer_planes_before_relaxing": "LiF, LiF at 2.0 Å", "on_the_relaxed_bare_face": "each element's outermost atom lies at a depth of 0.0 Å for F and 0.1 Å for Li", "hse06_gap_eV": 11.85, "r2scan_rvv10_gap_without_spin_orbit_coupling_eV": 10.43, "spin_orbit_coupling_included": false, "bare_ionisation_energy_eV": 9.3, "bare_electron_affinity_eV": -2.55}, "film": {"formula": "Sb2S3", "space_group": "Pnma", "lattice_lengths_A": [11.443, 3.839, 11.22], "face": "(101)", "cells_in_the_ending": 1, "outer_planes_before_relaxing": "S, S at 1.3 Å, Sb at 1.7 Å, SbS at 2.1 Å", "on_the_relaxed_bare_face": "each element's outermost atom lies at a depth of 0.0 Å for S and 1.5 Å for Sb", "note": "The lattice lengths are the unstrained crystal's, and the bare levels the strained film's.", "hse06_gap_eV": 1.78, "r2scan_rvv10_gap_without_spin_orbit_coupling_eV": 1.47, "spin_orbit_coupling_included": true, "bare_ionisation_energy_eV": 6.31, "bare_electron_affinity_eV": 4.52}, "fit": "1 cell of Sb₂S₃(101) on 8 of LiF(100), with [010] along [001], in 62.9 Å² and 204 atoms; the film is strained by +3.3% and −1.0% in the plane and −1.3% along its normal", "values": {"valence_offset_eV": 3.29, "conduction_offset_eV": -6.78, "work_of_separation_J_per_m2": 0.17, "shortest_distance_across_A": 2.71, "interface_dipole_eV": 0.29, "alignment": "straddling (type I), with the lower conduction edge in Sb₂S₃ and the higher valence edge in Sb₂S₃"}, "standard_errors": {}, "definitions": {"valence_offset_eV": "The film's valence edge less the substrate's.", "conduction_offset_eV": "The film's conduction edge less the substrate's.", "work_of_separation_J_per_m2": "The energy to part the interface into two relaxed slabs, with the film still strained.", "shortest_distance_across_A": "The shortest distance between an atom of the substrate and one of the film.", "interface_dipole_eV": "How far joining raises the film's levels against the substrate's, from where a common vacuum level puts them."}, "search": ["the learned potential PET-MAD, with D3's dispersion, relaxed 32 placings, and has a work of separation of 0.27 J/m² for this one", "LiF ends, before relaxing and in one cell of its face, in LiF, LiF at 2.0 Å", "Sb₂S₃ ends, before relaxing and in one cell of its face, in S, S at 1.3 Å, Sb at 1.7 Å, SbS at 2.1 Å"], "other_endings": [], "bonding": "shortest distance across 2.71 Å (S–Li, the film's atom first); contacts within 1.17 times their covalent radii and 0.7 Å of both atoms' shortest: S–Li 1.6 per nm² at 2.71 Å", "structure": {"cell_A": [[2.805, 2.805, 0.0], [-11.219, 11.219, 0.0], [0.0, 0.0, 56.0]], "symbols": "Li F Li F Li F Li F Li F Li F Li F Li F Li F Li F Li F Li F Li F Li F Li F Li F Li F Li F Li F Li F Li F Li F Li F Li F Li F Li F Li F Li F Li F Li F Li F Li F Li F Li F Li F Li F Li F Li F Li F Li F Li F Li F Li F Li F Li F Li F Li F Li F Li F Li F Li F Li F Li F Li F Li F Li F Li F Li F Li F Li F Li F Li F Li F Li F Li F Li F Li F Li F Li F Li F Li F Li F S S Sb S Sb Sb S Sb S S S S Sb S Sb Sb S Sb S S S S Sb S Sb Sb S Sb S S S S Sb S Sb Sb S Sb S S S S Sb S Sb Sb S Sb S S S S Sb S Sb Sb S Sb S S", "substrate_atoms": 144, "positions_from_the_learned_potential_A": [[-5.61, 11.22, 7.08], [-7.01, 9.82, 6.99], [-7.01, 9.82, 9.01], [-8.41, 8.41, 9.02], [-8.41, 8.41, 11.01], [-7.01, 9.82, 11.01], [-7.01, 9.82, 12.99], [-8.41, 8.41, 12.99], [-8.41, 8.41, 14.98], [-7.01, 9.82, 14.98], [-7.01, 9.82, 16.96], [-8.41, 8.41, 16.96], [-5.62, 11.22, 18.96], [-7.01, 9.81, 18.97], [-7.02, 9.81, 20.98], [-5.6, 11.2, 20.99], [-5.62, 11.22, 22.98], [-6.99, 9.79, 23.04], [-8.41, 11.22, 7.08], [-9.81, 9.82, 6.99], [-9.81, 9.82, 9.01], [-8.41, 11.22, 9.02], [-8.41, 11.22, 11.01], [-9.82, 9.82, 11.01], [-9.82, 9.82, 12.99], [-8.41, 11.22, 12.99], [-8.41, 11.22, 14.98], [-9.82, 9.82, 14.98], [-9.82, 9.82, 16.96], [-8.41, 11.22, 16.96], [-8.42, 11.22, 18.96], [-7.0, 12.61, 18.96], [-7.01, 12.61, 20.97], [-8.4, 11.2, 20.96], [-8.44, 11.23, 22.9], [-7.01, 12.61, 22.95], [-2.8, 8.41, 7.08], [-4.2, 7.01, 6.99], [-4.2, 7.01, 9.01], [-5.61, 5.61, 9.02], [-5.61, 5.61, 11.01], [-4.21, 7.01, 11.01], [-4.21, 7.01, 12.99], [-5.61, 5.61, 12.99], [-5.61, 5.61, 14.98], [-4.21, 7.01, 14.98], [-4.21, 7.01, 16.96], [-5.61, 5.61, 16.96], [-2.81, 8.42, 18.95], [-4.22, 7.02, 18.95], [-4.21, 7.01, 20.94], [-2.82, 8.43, 20.96], [-2.8, 8.4, 22.91], [-4.22, 7.02, 23.01], [-5.61, 8.41, 7.08], [-7.01, 7.01, 6.99], [-7.01, 7.01, 9.01], [-5.61, 8.41, 9.02], [-5.61, 8.41, 11.01], [-4.21, 9.82, 11.01], [-4.21, 9.82, 12.99], [-5.61, 8.41, 12.99], [-5.61, 8.41, 14.98], [-7.01, 7.01, 14.98], [-4.21, 9.82, 16.96], [-5.61, 8.41, 16.96], [-5.62, 8.42, 18.95], [-4.21, 9.82, 18.96], [-4.21, 9.82, 20.95], [-5.61, 8.41, 20.96], [-5.59, 8.4, 22.85], [-4.2, 9.8, 23.03], [0.0, 5.61, 7.08], [-1.4, 4.21, 6.99], [-1.4, 4.21, 9.01], [-2.8, 2.8, 9.02], [-2.8, 2.8, 11.01], [-1.4, 4.21, 11.01], [-1.4, 4.21, 12.99], [-2.8, 2.8, 12.99], [-2.8, 2.8, 14.98], [-1.4, 4.21, 14.98], [-1.4, 4.21, 16.96], [-2.8, 2.8, 16.96], [-0.0, 5.61, 18.94], [-1.41, 4.21, 18.93], [-1.41, 4.21, 20.9], [-0.02, 5.62, 20.89], [-0.02, 5.62, 22.82], [-1.44, 4.25, 22.8], [-2.8, 5.61, 7.08], [-4.2, 4.21, 6.99], [-4.2, 4.21, 9.01], [-2.8, 5.61, 9.02], [-2.8, 5.61, 11.01], [-4.21, 4.21, 11.01], [-4.21, 4.21, 12.99], [-2.8, 5.61, 12.99], [-2.8, 5.61, 14.98], [-4.21, 4.21, 14.98], [-4.21, 4.21, 16.96], [-2.8, 5.61, 16.96], [-2.82, 5.61, 18.94], [-1.42, 7.02, 18.94], [-1.41, 7.02, 20.94], [-2.84, 5.64, 20.92], [-2.81, 5.61, 22.87], [-1.42, 7.02, 22.99], [-8.41, 14.02, 7.08], [-9.81, 12.62, 6.99], [-9.81, 12.62, 9.01], [-11.22, 11.22, 9.02], [0.0, 0.0, 11.01], [1.4, 1.4, 11.01], [1.4, 1.4, 12.99], [0.0, 0.0, 12.99], [0.0, 0.0, 14.98], [1.4, 1.4, 14.98], [1.4, 1.4, 16.96], [0.0, 0.0, 16.96], [-8.42, 14.02, 18.96], [-9.81, 12.61, 18.95], [1.39, 1.4, 20.96], [-8.41, 14.01, 20.95], [2.79, 2.81, 22.91], [-9.82, 12.61, 22.95], [0.0, 2.8, 7.08], [-1.4, 1.4, 6.99], [-1.4, 1.4, 9.01], [0.0, 2.8, 9.02], [0.0, 2.8, 11.01], [-1.4, 1.4, 11.01], [-1.4, 1.4, 12.99], [0.0, 2.8, 12.99], [0.0, 2.8, 14.98], [-1.4, 1.4, 14.98], [-1.4, 1.4, 16.96], [0.0, 2.8, 16.96], [0.0, 2.8, 18.94], [1.4, 4.2, 18.94], [1.4, 4.2, 20.94], [0.0, 2.8, 20.92], [-0.03, 2.81, 22.89], [1.38, 4.22, 22.92], [-6.4, 11.91, 49.01], [-9.8, 12.51, 47.78], [-8.05, 10.75, 47.48], [-1.04, 3.73, 47.39], [-0.73, 6.22, 47.06], [2.27, 3.24, 46.14], [-3.74, 6.43, 46.06], [-3.75, 9.23, 45.58], [-7.36, 12.87, 45.17], [-6.29, 8.97, 44.82], [-0.49, 5.98, 44.61], [0.53, 2.18, 44.07], [-3.07, 5.75, 43.8], [-3.06, 8.55, 43.33], [-9.06, 11.76, 43.24], [-6.03, 8.72, 42.3], [-5.78, 11.26, 42.19], [1.28, 4.23, 41.89], [-8.16, 13.68, 41.56], [-0.88, 6.38, 41.17], [-0.18, 2.89, 40.26], [-4.11, 6.8, 39.89], [-2.33, 5.02, 39.55], [-6.5, 9.22, 39.24], [-6.25, 11.76, 39.15], [-3.26, 8.7, 38.22], [-9.21, 11.9, 38.14], [1.98, 3.49, 37.68], [-1.62, 7.12, 37.32], [-0.58, 3.26, 36.89], [-5.98, 11.5, 36.64], [-4.95, 7.65, 36.21], [-8.55, 11.25, 35.86], [2.65, 2.86, 35.39], [-3.3, 6.05, 35.32], [-0.31, 3.0, 34.39], [-0.06, 5.54, 34.29], [-4.22, 9.73, 33.98], [-2.44, 7.96, 33.65], [-6.38, 11.88, 33.26], [-5.68, 8.39, 32.35], [-9.61, 12.3, 31.98], [-7.83, 10.52, 31.64], [-0.78, 3.5, 31.33], [-0.53, 6.04, 31.24], [2.5, 2.98, 30.37], [-3.6, 6.33, 30.05], [-3.57, 9.07, 29.49], [-7.11, 12.6, 29.41], [-6.14, 8.86, 28.66], [-0.36, 5.88, 28.7], [0.78, 1.91, 28.52], [-2.9, 5.6, 27.82], [-2.86, 8.38, 27.24], [-8.95, 11.6, 27.33], [-5.99, 8.71, 26.18], [-5.69, 11.22, 25.97], [1.31, 4.19, 26.68], [-8.22, 13.71, 25.8], [-0.73, 3.43, 25.43]], "relaxed_positions_A": [[-5.61, 11.22, 7.08], [-7.01, 9.82, 6.99], [-7.01, 9.82, 9.01], [-8.41, 8.41, 9.02], [-8.41, 8.41, 11.01], [-7.01, 9.82, 11.01], [-7.01, 9.82, 12.99], [-8.41, 8.41, 12.99], [-8.41, 8.41, 14.98], [-7.01, 9.82, 14.98], [-7.01, 9.82, 16.96], [-8.41, 8.41, 16.96], [-5.61, 11.22, 18.96], [-7.01, 9.81, 18.96], [-7.02, 9.82, 20.97], [-5.6, 11.2, 20.98], [-5.62, 11.22, 22.98], [-6.99, 9.79, 23.03], [-8.41, 11.22, 7.08], [-9.81, 9.82, 6.99], [-9.81, 9.82, 9.01], [-8.41, 11.22, 9.02], [-8.41, 11.22, 11.01], [-9.82, 9.82, 11.01], [-9.82, 9.82, 12.99], [-8.41, 11.22, 12.99], [-8.41, 11.22, 14.98], [-9.82, 9.82, 14.98], [-9.82, 9.82, 16.96], [-8.41, 11.22, 16.96], [-8.41, 11.22, 18.95], [-7.0, 12.61, 18.96], [-7.01, 12.62, 20.96], [-8.4, 11.2, 20.95], [-8.43, 11.23, 22.9], [-7.0, 12.61, 22.94], [-2.8, 8.41, 7.08], [-4.2, 7.01, 6.99], [-4.2, 7.01, 9.01], [-5.61, 5.61, 9.02], [-5.61, 5.61, 11.01], [-4.21, 7.01, 11.01], [-4.21, 7.01, 12.99], [-5.61, 5.61, 12.99], [-5.61, 5.61, 14.98], [-4.21, 7.01, 14.98], [-4.21, 7.01, 16.96], [-5.61, 5.61, 16.96], [-2.81, 8.42, 18.94], [-4.22, 7.02, 18.95], [-4.21, 7.01, 20.93], [-2.82, 8.42, 20.95], [-2.79, 8.4, 22.89], [-4.21, 7.01, 22.98], [-5.61, 8.41, 7.08], [-7.01, 7.01, 6.99], [-7.01, 7.01, 9.01], [-5.61, 8.41, 9.02], [-5.61, 8.41, 11.01], [-4.21, 9.82, 11.01], [-4.21, 9.82, 12.99], [-5.61, 8.41, 12.99], [-5.61, 8.41, 14.98], [-7.01, 7.01, 14.98], [-4.21, 9.82, 16.96], [-5.61, 8.41, 16.96], [-5.62, 8.42, 18.94], [-4.21, 9.82, 18.96], [-4.21, 9.82, 20.95], [-5.61, 8.41, 20.95], [-5.59, 8.39, 22.85], [-4.19, 9.79, 23.02], [0.0, 5.61, 7.08], [-1.4, 4.21, 6.99], [-1.4, 4.21, 9.01], [-2.8, 2.8, 9.02], [-2.8, 2.8, 11.01], [-1.4, 4.21, 11.01], [-1.4, 4.21, 12.99], [-2.8, 2.8, 12.99], [-2.8, 2.8, 14.98], [-1.4, 4.21, 14.98], [-1.4, 4.21, 16.96], [-2.8, 2.8, 16.96], [0.0, 5.61, 18.93], [-1.41, 4.21, 18.93], [-1.4, 4.2, 20.88], [-0.01, 5.62, 20.88], [-0.01, 5.62, 22.81], [-1.44, 4.25, 22.78], [-2.8, 5.61, 7.08], [-4.2, 4.21, 6.99], [-4.2, 4.21, 9.01], [-2.8, 5.61, 9.02], [-2.8, 5.61, 11.01], [-4.21, 4.21, 11.01], [-4.21, 4.21, 12.99], [-2.8, 5.61, 12.99], [-2.8, 5.61, 14.98], [-4.21, 4.21, 14.98], [-4.21, 4.21, 16.96], [-2.8, 5.61, 16.96], [-2.81, 5.61, 18.93], [-1.41, 7.02, 18.94], [-1.41, 7.01, 20.92], [-2.83, 5.63, 20.9], [-2.8, 5.6, 22.84], [-1.41, 7.02, 22.95], [-8.41, 14.02, 7.08], [-9.81, 12.62, 6.99], [-9.81, 12.62, 9.01], [-11.22, 11.22, 9.02], [0.0, 0.0, 11.01], [1.4, 1.4, 11.01], [1.4, 1.4, 12.99], [0.0, 0.0, 12.99], [0.0, 0.0, 14.98], [1.4, 1.4, 14.98], [1.4, 1.4, 16.96], [0.0, 0.0, 16.96], [-8.41, 14.02, 18.95], [-9.81, 12.61, 18.95], [1.4, 1.4, 20.95], [-8.41, 14.01, 20.94], [2.8, 2.81, 22.91], [-9.82, 12.62, 22.95], [0.0, 2.8, 7.08], [-1.4, 1.4, 6.99], [-1.4, 1.4, 9.01], [0.0, 2.8, 9.02], [0.0, 2.8, 11.01], [-1.4, 1.4, 11.01], [-1.4, 1.4, 12.99], [0.0, 2.8, 12.99], [0.0, 2.8, 14.98], [-1.4, 1.4, 14.98], [-1.4, 1.4, 16.96], [0.0, 2.8, 16.96], [0.01, 2.8, 18.94], [1.41, 4.2, 18.94], [1.4, 4.2, 20.93], [0.0, 2.8, 20.91], [-0.02, 2.81, 22.9], [1.38, 4.22, 22.91], [-6.38, 11.9, 49.07], [-9.78, 12.5, 47.85], [-8.03, 10.74, 47.55], [-1.01, 3.72, 47.46], [-0.71, 6.21, 47.13], [2.29, 3.23, 46.2], [-3.72, 6.42, 46.13], [-3.73, 9.22, 45.65], [-7.34, 12.86, 45.23], [-6.27, 8.96, 44.88], [-0.46, 5.97, 44.68], [0.55, 2.17, 44.14], [-3.04, 5.74, 43.87], [-3.04, 8.54, 43.4], [-9.04, 11.75, 43.31], [-6.01, 8.71, 42.37], [-5.76, 11.25, 42.26], [1.3, 4.22, 41.96], [-8.14, 13.67, 41.63], [-0.86, 6.37, 41.24], [-0.16, 2.88, 40.33], [-4.09, 6.79, 39.96], [-2.3, 5.02, 39.62], [-6.47, 9.21, 39.31], [-6.22, 11.75, 39.22], [-3.24, 8.69, 38.29], [-9.18, 11.89, 38.21], [2.01, 3.48, 37.74], [-1.59, 7.11, 37.39], [-0.55, 3.25, 36.96], [-5.96, 11.49, 36.71], [-4.92, 7.64, 36.27], [-8.53, 11.25, 35.92], [2.67, 2.85, 35.46], [-3.28, 6.04, 35.38], [-0.29, 2.99, 34.46], [-0.04, 5.53, 34.35], [-4.2, 9.72, 34.05], [-2.42, 7.95, 33.72], [-6.36, 11.87, 33.33], [-5.66, 8.38, 32.42], [-9.59, 12.29, 32.05], [-7.8, 10.51, 31.71], [-0.76, 3.49, 31.4], [-0.5, 6.03, 31.31], [2.51, 2.99, 30.43], [-3.61, 6.33, 30.14], [-3.59, 9.09, 29.59], [-7.1, 12.61, 29.46], [-6.16, 8.88, 28.72], [-0.35, 5.88, 28.78], [0.77, 1.92, 28.58], [-2.9, 5.61, 27.91], [-2.86, 8.4, 27.35], [-8.99, 11.56, 27.39], [-5.97, 8.71, 26.25], [-5.68, 11.22, 26.0], [1.31, 4.19, 26.72], [-8.22, 13.71, 25.84], [-0.74, 3.44, 25.44]], "largest_force_eV_per_A": 0.041}, "notes_on_the_results": {"warnings": ["The joined cell has rearranged, moving an atom of S in Sb₂S₃ by 1.5 Å, and another search could end elsewhere."]}, "run_times": ["structure search with the learned potential PET-MAD and D3 (204 atoms): 401 s on 16 vCPUs (AMD EPYC).", "r²SCAN+rVV10 potentials and edges of a bulk crystal in our DFT code, 2 runs (2 to 20 atoms): 4 to 6 s each on 16 vCPUs (AMD EPYC).", "HSE06 band edges of a bulk crystal in our DFT code, 2 runs (2 to 20 atoms): 4 to 18 s each on 16 vCPUs (AMD EPYC).", "r²SCAN+rVV10 relaxation of a slab in our DFT code, 3 runs (60 to 204 atoms): 162 to 1,233 s each on 16 vCPUs (Intel Xeon).", "r²SCAN+rVV10 single point of a slab in our DFT code, 3 runs (60 to 204 atoms): 75 to 729 s each on 16 vCPUs (Intel Xeon)."]}